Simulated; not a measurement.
{"property": "energy of slip along a plane", "host": "Si", "host_structure": "diamond-cubic", "slip": "slip by 1/6[1 1 -2] on (1 1 1), in the glide set", "condition": "+3% of normal strain", "series": ["The slip by 1/6[1 1 -2] on (1 1 1), in the glide set in diamond-cubic Si, by normal strain"], "definition": "It's the generalised stacking-fault energy: the excess over the perfect crystal, for each unit of area, as the crystal above a plane slips on that below. Its highest value is the unstable fault energy, and isn't a dislocation's Peierls barrier. On the straight path the atoms and the cell relax only along the normal. No atom relaxes along the vector, and the plane keeps its smallest cell, so a lower route may exist. The strain lies along the normal, with the plane's lattice held. Every functional's energy is at r²SCAN's constant normal stress, and counts the work done against that, which is most of the strain's effect, so their agreement on it says little.", "method": "r²SCAN, with plane waves and PAW, in a leaning periodic cell of 14 atoms with no vacuum, and one slip plane in its 23 Å. The learned potential PET-MAD mapped 99 shifts, up to 0.8 Å to either side of the straight path, in the unstrained neutral crystal. It found no route over 4% lower, and r²SCAN's top fell by under 2% when it was shaken and freed sideways. The plane waves faded out smoothly about a cutoff of 300 eV, with Gaussian smearing of 0.05 eV, and energies are taken to zero width. It was relaxed on 7×7×1 (generalised) k-points, and its energy is on 12×12×1 (generalised). The DFT code's search for lower electronic states ran on each final structure, and included magnetic ones. HSE06, PBEsol and LDA repeated the highest points and the end as single points on r²SCAN's structures, at 300, 300 and 300 eV. The structures were scaled by 0.998 for PBEsol and 0.992 for LDA, which brings the pure host to that functional's own volume. HSE06 took the coarser mesh, and its energies add r²SCAN's change from that to the finer one. There is no spin–orbit coupling, and no vibration or temperature. Neighbours are listed out to 2.88 Å, or to 1.22 times the nearest one's distance if that is more.", "known_errors": "The energy of slip hasn't been checked against measurements. Cells half as long again moved six curves' tops by 0.3% on average. A search on a wider grid, with about four times the points, found no lower unbroken path for any of 20 curves drawn at random. The effect of strain or of carriers hasn't been checked against measurements.", "geometry_r2SCAN": {"vector_in_the_printed_cells_ang": [1.925, 1.111, 0.0], "its_length_ang": 2.223, "gap_between_the_atomic_planes_ang": 0.83}, "straight_path": {"highest_energy_mJ_per_m2": {"r2SCAN": 1763, "HSE06": 1846, "PBEsol": 1594, "LDA": 1619}, "agreement": "The methods agree on the sign. They span 252, or 15% of their mean size.", "its_share_of_the_vector": 0.5, "steepest_slope_r2SCAN_GPa": 26.41, "curve_r2SCAN": {"share_of_the_vector": [0.1, 0.2, 0.3, 0.4, 0.5, 0.6, 0.7, 0.8, 0.9, 1.0], "energy_mJ_per_m2": [294, 864, 1356, 1657, 1763, 1662, 1372, 889, 327, 34.3], "restoring_stress_GPa": [23.31, 25.4, 17.92, 9.4, 0.16, -8.92, -17.36, -24.44, -23.21, 0.0], "expansion_along_the_normal_ang": [0.04, 0.12, 0.22, 0.25, 0.27, 0.26, 0.22, 0.14, 0.07, 0.04], "gap_on_the_mesh_eV": [0.15, 0.0, 0.0, 0.0, 0.0, 0.0, 0.0, 0.0, 0.13, 0.8], "shortest_distance_across_the_plane_ang": ["Si–Si 2.29", "Si–Si 2.26", "Si–Si 2.26", "Si–Si 2.25", "Si–Si 2.25", "Si–Si 2.26", "Si–Si 2.26", "Si–Si 2.26", "Si–Si 2.29", "Si–Si 2.37"]}, "at_the_highest_point_r2SCAN": {"on_the_coarser_mesh_mJ_per_m2": 1792, "nearest_inequivalent_atoms": [{"element": "Si", "height_ang": -3.79, "neighbours_ang": "3 Si at 2.371, 1 Si at 2.411"}, {"element": "Si", "height_ang": -2.96, "neighbours_ang": "4 Si at 2.372"}, {"element": "Si", "height_ang": -0.59, "neighbours_ang": "2 Si at 2.254, 1 Si at 2.375"}], "cell_ang": [[3.85, 0.0, 0.0], [1.925, 3.334, 0.0], [-0.962, 1.667, 22.931]], "atoms_ang": ["Si 1.925 1.111 0.261", "Si 1.925 1.111 2.670", "Si 3.850 2.223 3.498", "Si 3.850 2.223 5.909", "Si 1.925 3.334 6.733", "Si 1.925 3.334 9.108", "Si 2.887 1.667 10.280", "Si 2.887 1.667 12.655", "Si 0.962 2.778 13.479", "Si 0.962 2.778 15.891", "Si 2.887 3.890 16.718", "Si 2.887 3.890 19.127", "Si 2.887 1.667 19.955", "Si 2.887 1.667 22.364"]}}, "energy_at_the_straight_path's_end_mJ_per_m2": {"r2SCAN": 34.3, "HSE06": 31.2, "PBEsol": 18.3, "LDA": 19.3}, "perfect_crystal_r2SCAN": {"space_group": "Fd-3m (227)", "unstrained_cell_to_which_the_indices_refer": {"a_ang": 5.444, "b_ang": 5.444, "c_ang": 5.444, "alpha": 90.0, "beta": 90.0, "gamma": 90.0}, "bulk_modulus_at_fixed_shape_and_sites_GPa": 97, "unstrained_gap_eV": 0.77, "stress_xx_yy_zz_GPa_tension_positive": [1.1, 1.1, 5.7], "atoms": [{"element": "Si", "neighbours_ang": "3 Si at 2.373, 1 Si at 2.408", "bader_charge_e": 0.0}]}, "run_times": ["r²SCAN relaxation of the perfect crystal, in the DFT code (2 atoms): 6 s on 8 vCPUs (AMD EPYC).", "a search of paths of slip on the learned potential PET-MAD (8 atoms): 19 s on 16 vCPUs (AMD EPYC).", "r²SCAN single points of the perfect crystal, in the DFT code (14 atoms): 23 s on 8 vCPUs (AMD EPYC).", "r²SCAN relaxations and single points along a slip, in the DFT code, 2 runs (14 atoms): 17 to 125 s each on 16 vCPUs (AMD EPYC).", "HSE06 single points on r²SCAN's structures, in the DFT code (14 atoms): 18 s on one H200.", "PBEsol search for the perfect crystal's volume, in the DFT code (2 atoms): 4 s on 8 vCPUs (AMD EPYC).", "PBEsol single points on r²SCAN's structures, in the DFT code (14 atoms): 18 s on 16 vCPUs (AMD EPYC).", "LDA search for the perfect crystal's volume, in the DFT code (2 atoms): 4 s on 8 vCPUs (AMD EPYC).", "LDA single points on r²SCAN's structures, in the DFT code (14 atoms): 20 s on 16 vCPUs (AMD EPYC)."]}